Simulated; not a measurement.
{"material": "R-3 ZnSnF₆(01-12) on P31c Si₃N₄(10-10)", "family": "junctions of semiconductors and insulators", "design": {"substrate": "Si3N4 P31c", "film": "ZnSnF6", "fit": 1}, "method": "One abrupt interface between two stoichiometric slabs in vacuum, at 0 K, with the film strained to the substrate. Indices are on the axes of each space group's standard setting. Each crystal was relaxed beforehand in r²SCAN+rVV10 in VASP. The learned potential PET-MAD ranked its faces and endings, and with D3 chose the arrangement, and but for magnetic metals and some other magnets set the film's thinning and inner displacements and each slab's far face, which DFT holds as they are. r²SCAN+rVV10 in our DFT code (PAW, 480 eV, dipole correction) relaxed up to 6 Å on each side of the interface, and the same atoms of each slab alone, for up to three pairs of endings. The values are those of the pair with the highest work of separation less the cost of its two cuts, which is the potential's less what the bare slabs gain in DFT. Band edges are those of the unstrained bulk crystals in HSE06, plus any spin–orbit shift from r²SCAN in VASP, lined up by the atoms' potentials in each slab's middle, and followed to the interface along any field there.", "check_against_measurements": {"summary": "The valence offsets were compared with published measurements on 103 pairs, whatever face was measured, and the conduction offsets on 40, many of them derived from measured gaps. They were 0.91 and 0.93 eV off (root mean square). Half of the valence offsets were within 0.38 eV, but 19 missed by over 1 eV, and the worst by 3.9 eV. Sorted afterwards, those with a face that is said to be made neutral by a partly filled plane, or with a warning of a field, did no better than predicting no change, and those with a gap of over 6 eV were about 1.2 eV off. The work and the dipole are unchecked. About a fifth of the library was added after this comparison: most of its magnets, ordered alloys and semimetals, every crystal of over 24 atoms, and those with Pr, Nd or a noble gas.", "properties": {"valence offset": {"bar": "missed, with a mean error in a change of 0.92 eV, against a bar of 0.35 and 1.76 for predicting no change", "least_change_taken_as_resolved": "0.95 eV"}, "conduction offset": {"bar": "missed, with a mean error in a change of 0.70 eV, against a bar of 0.35 and 1.42 for predicting no change", "least_change_taken_as_resolved": "0.95 eV"}}}, "known_limit": "Our DFT code often warns that a k-mesh, which is shifted off Γ, lacks the crystal's symmetry. For 107 bulk crystals with that warning, the HSE06 gaps were within 0.1 eV of VASP's. Its effect on the slabs is untested.", "warnings": ["Only those faces of Si₃N₄ that have small cells were tried, so it may have one of lower energy.", "Nothing tests how far the two crystals would react in time, or whether this interface could be grown. Other faces, endings or oxygen contents can give very different values."], "caution": "Some of these results are doubtful; see the notes after them.", "substrate": {"formula": "Si3N4", "space_group": "P31c", "lattice_lengths_A": [7.744, 7.744, 5.614], "face": "(10-10)", "cells_in_the_ending": 1, "outer_planes_before_relaxing": "N₂, Si₂N at 0.5 Å, Si at 1.1 Å, Si at 1.7 Å (the cut goes through a plane of N₄, and leaves it partly filled, with N₂)", "on_the_relaxed_bare_face": "each element's outermost atom lies at a depth of 0.0 Å for N and 0.7 Å for Si", "hse06_gap_eV": 6.14, "r2scan_rvv10_gap_without_spin_orbit_coupling_eV": 5.31, "spin_orbit_coupling_included": false, "bare_ionisation_energy_eV": 8.44, "bare_electron_affinity_eV": 2.29}, "film": {"formula": "ZnSnF6", "space_group": "R-3", "lattice_lengths_A": [5.0, 5.0, 13.991], "face": "(01-12)", "cells_in_the_ending": 1, "outer_planes_before_relaxing": "F, F₂ at 1.3 Å, ZnSn at 1.8 Å, F₂ at 2.4 Å (the cut goes through a plane of F₂, and leaves it partly filled, with F)", "on_the_relaxed_bare_face": "each element's outermost atom lies at a depth of 0.0 Å for F, 1.8 Å for Sn and 2.0 Å for Zn", "note": "The lattice lengths are the unstrained crystal's, and the bare levels the strained film's.", "hse06_gap_eV": 6.33, "r2scan_rvv10_gap_without_spin_orbit_coupling_eV": 4.55, "spin_orbit_coupling_included": true, "bare_ionisation_energy_eV": 11.87, "bare_electron_affinity_eV": 5.55}, "fit": "3 cells of ZnSnF₆(01-12) on 2 of Si₃N₄(10-10), with [01-1-1] along [0001], in 86.9 Å² and 288 atoms; the film is strained by +3.2% and +2.4% in the plane and +0.1% along its normal", "values": {"valence_offset_eV": -2.34, "conduction_offset_eV": -2.16, "work_of_separation_J_per_m2": 2.25, "shortest_distance_across_A": 1.57, "interface_dipole_eV": 1.09, "alignment": "staggered (type II), with the lower conduction edge in ZnSnF₆ and the higher valence edge in Si₃N₄"}, "standard_errors": {}, "definitions": {"valence_offset_eV": "The film's valence edge less the substrate's.", "conduction_offset_eV": "The film's conduction edge less the substrate's.", "work_of_separation_J_per_m2": "The energy to part the interface into two relaxed slabs, with the film still strained.", "shortest_distance_across_A": "The shortest distance between an atom of the substrate and one of the film.", "interface_dipole_eV": "How far joining raises the film's levels against the substrate's, from where a common vacuum level puts them."}, "search": ["the learned potential PET-MAD, with D3's dispersion, relaxed 64 placings of 2 pairs of endings, and has a work of separation of 2.23 J/m² for this one", "Si₃N₄ ends, before relaxing and in one cell of its face, in N₂, Si₂N at 0.5 Å, Si at 1.1 Å, Si at 1.7 Å (the cut goes through a plane of N₄, and leaves it partly filled, with N₂)", "ZnSnF₆ ends, before relaxing and in one cell of its face, in F, F₂ at 1.3 Å, ZnSn at 1.8 Å, F₂ at 2.4 Å (the cut goes through a plane of F₂, and leaves it partly filled, with F)"], "other_endings": ["in the same DFT with Si₃N₄ ending in Si, SiN at 0.7 Å, N₄ at 1.2 Å, Si at 1.7 Å (the cut goes through a plane of Si₂, and leaves it partly filled, with Si), which ranks 1.36 J/m² behind: valence offset −5.05 eV, conduction offset −4.87 eV, dipole +0.16 eV and work of separation 0.66 J/m², with a bare ionisation energy of 6.66 eV for Si₃N₄ and F–Si nearest across (its joined cell's furthest atom, of F, moved 1.18 Å; less sure, for a field in a slab, next to no gap in the joined cell and states deep in a bare slab's gap)"], "bonding": "shortest distance across 1.57 Å (F–Si, the film's atom first); contacts within 1.17 times their covalent radii and 0.7 Å of both atoms' shortest: F–Si 5.8 per nm² at 1.57–1.64 Å, Zn–N 3.5 per nm² at 1.95–1.97 Å, Sn–N 3.5 per nm² at 2.10–2.19 Å", "structure": {"cell_A": [[5.614, 0.0, 0.0], [0.0, 15.488, 0.0], [0.0, 0.0, 51.84]], "symbols": "N N N Si Si Si Si N N N N N Si Si Si Si N N N N N Si Si Si Si N N N N N N Si Si Si Si N N N N N Si Si Si Si N N N N N Si Si Si Si N N N N N N Si Si Si Si N N N N N Si Si Si Si N N N N N Si Si Si Si N N N N N N Si Si Si Si N N N N N Si Si Si Si N N N N N Si Si Si Si N N N N N N Si Si Si Si N N N N N Si Si Si Si N N N N N Si Si Si Si N N N N N N Si Si Si Si N N N N N Si Si Si Si N N N N N Si Si Si Si N N N F F F Zn Sn F F F F F F Zn Sn F F F F F F Zn Sn F F F F F F Zn Sn F F F F F F Zn Sn F F F F F F Zn Sn F F F F F F Zn Sn F F F F F F Zn Sn F F F F F F Zn Sn F F F F F F Zn Sn F F F F F F Zn Sn F F F F F F Zn Sn F F F F F F Zn Sn F F F F F F Zn Sn F F F F F F Zn Sn F F F", "substrate_atoms": 168, "positions_from_the_learned_potential_A": [[2.78, 3.97, 7.12], [0.84, 6.24, 6.54], [1.52, 1.29, 6.72], [0.68, 0.01, 7.23], [1.84, 5.33, 7.42], [1.75, 2.57, 7.73], [4.16, 3.57, 8.39], [0.14, 2.8, 8.63], [3.02, 2.41, 8.93], [5.45, 0.0, 8.77], [1.54, 5.55, 9.1], [4.27, 5.07, 9.29], [5.6, 6.18, 9.55], [5.58, 1.43, 9.82], [2.8, 5.23, 10.21], [2.79, 2.24, 10.58], [1.44, 1.18, 10.79], [4.35, 1.65, 11.08], [2.49, 3.85, 11.18], [0.18, 6.54, 11.24], [2.99, 6.52, 11.33], [1.59, 7.45, 11.69], [4.45, 6.43, 12.28], [4.45, 1.63, 12.82], [2.81, 4.09, 12.85], [4.34, 4.9, 13.09], [3.02, 2.45, 13.38], [1.64, 7.74, 13.4], [4.45, 7.74, 13.4], [0.22, 2.45, 13.42], [1.53, 4.9, 13.7], [5.61, 4.09, 13.95], [1.64, 1.63, 13.98], [1.64, 6.43, 14.52], [4.45, 7.43, 15.1], [0.22, 6.5, 15.51], [3.02, 6.54, 15.53], [5.3, 3.87, 15.64], [1.53, 1.69, 15.71], [4.34, 1.16, 16.02], [5.61, 2.3, 16.29], [5.61, 5.22, 16.67], [2.81, 1.35, 16.84], [2.81, 6.17, 17.22], [1.53, 5.03, 17.49], [4.34, 5.56, 17.8], [2.49, 7.74, 17.87], [0.22, 2.66, 17.97], [3.02, 2.63, 17.99], [1.64, 3.56, 18.41], [4.45, 2.56, 18.99], [4.45, 5.5, 19.53], [2.81, 0.22, 19.56], [4.34, 1.03, 19.8], [3.02, 6.32, 20.09], [1.64, 3.87, 20.11], [4.45, 3.87, 20.11], [0.22, 6.32, 20.13], [1.53, 1.03, 20.41], [5.61, 0.22, 20.66], [1.64, 5.5, 20.68], [1.64, 2.56, 21.22], [4.45, 3.59, 21.8], [0.21, 2.64, 22.2], [3.03, 2.69, 22.22], [5.31, 15.46, 22.33], [1.51, 5.55, 22.45], [4.32, 5.04, 22.72], [5.58, 6.19, 23.02], [0.02, 1.34, 23.32], [2.81, 5.23, 23.58], [2.84, 2.31, 23.89], [1.55, 1.17, 24.09], [4.37, 1.65, 24.46], [2.66, 3.85, 24.64], [0.13, 6.57, 24.7], [2.99, 6.52, 24.7], [1.59, 7.45, 25.0], [4.36, 6.56, 25.81], [4.42, 1.42, 26.14], [3.08, 3.97, 26.32], [4.29, 5.1, 26.72], [3.52, 2.48, 26.96], [5.03, 0.02, 26.78], [2.78, 11.72, 7.12], [0.84, 13.99, 6.54], [1.52, 9.03, 6.72], [0.68, 7.75, 7.23], [1.84, 13.07, 7.42], [1.75, 10.31, 7.73], [4.16, 11.32, 8.39], [0.14, 10.54, 8.63], [3.02, 10.15, 8.93], [5.45, 7.74, 8.77], [1.54, 13.3, 9.1], [4.27, 12.81, 9.29], [5.6, 13.92, 9.55], [5.58, 9.18, 9.82], [2.8, 12.98, 10.21], [2.79, 9.98, 10.58], [1.44, 8.93, 10.79], [4.35, 9.4, 11.08], [2.49, 11.59, 11.18], [0.18, 14.29, 11.24], [2.99, 14.26, 11.33], [1.59, 15.2, 11.69], [4.45, 14.17, 12.28], [4.45, 9.37, 12.82], [2.81, 11.84, 12.85], [4.34, 12.64, 13.09], [3.02, 10.2, 13.38], [1.64, 15.49, 13.4], [4.45, 15.49, 13.4], [0.22, 10.2, 13.42], [1.53, 12.64, 13.7], [5.61, 11.84, 13.95], [1.64, 9.37, 13.98], [1.64, 14.17, 14.52], [4.45, 15.17, 15.1], [0.22, 14.24, 15.51], [3.02, 14.28, 15.53], [5.3, 11.62, 15.64], [1.53, 9.43, 15.71], [4.34, 8.9, 16.02], [5.61, 10.05, 16.29], [5.61, 12.97, 16.67], [2.81, 9.09, 16.84], [2.81, 13.92, 17.22], [1.53, 12.77, 17.49], [4.34, 13.3, 17.8], [2.49, 15.49, 17.87], [0.22, 10.41, 17.97], [3.02, 10.37, 17.99], [1.64, 11.3, 18.41], [4.45, 10.3, 18.99], [4.45, 13.24, 19.53], [2.81, 7.97, 19.56], [4.34, 8.77, 19.8], [3.02, 14.07, 20.09], [1.64, 11.62, 20.11], [4.45, 11.62, 20.11], [0.22, 14.07, 20.13], [1.53, 8.77, 20.41], [5.61, 7.97, 20.66], [1.64, 13.24, 20.68], [1.63, 10.3, 21.23], [4.45, 11.29, 21.79], [0.2, 10.36, 22.21], [3.02, 10.42, 22.22], [5.26, 7.76, 22.34], [1.57, 13.32, 22.4], [4.38, 12.76, 22.68], [0.04, 13.88, 22.98], [5.55, 9.11, 23.4], [2.88, 13.0, 23.51], [2.77, 10.07, 23.91], [1.49, 8.93, 24.12], [4.27, 9.46, 24.55], [2.51, 11.66, 24.54], [0.34, 14.19, 24.66], [3.19, 14.34, 24.57], [1.75, 15.16, 24.92], [4.57, 14.15, 25.74], [4.25, 9.39, 26.33], [2.82, 11.85, 26.22], [4.08, 12.85, 26.65], [2.93, 10.31, 26.95], [4.26, 7.82, 26.92], [4.87, 4.9, 45.3], [1.0, 6.7, 43.95], [3.82, 7.16, 43.91], [2.21, 2.97, 43.33], [5.0, 5.58, 43.54], [0.61, 4.07, 43.02], [3.35, 4.55, 43.0], [5.14, 6.17, 41.63], [2.34, 7.36, 41.52], [4.19, 3.91, 40.21], [1.43, 4.52, 40.2], [5.33, 5.53, 39.71], [2.53, 2.95, 39.7], [3.6, 6.51, 39.21], [0.86, 7.15, 39.2], [2.77, 3.66, 37.87], [5.57, 4.83, 37.86], [1.86, 6.48, 36.53], [4.73, 7.13, 36.51], [3.0, 2.95, 36.02], [0.2, 5.53, 36.02], [1.27, 3.93, 35.52], [4.14, 4.57, 35.51], [0.44, 6.24, 34.18], [3.24, 7.41, 34.17], [5.14, 3.9, 32.84], [2.4, 4.54, 32.82], [0.68, 5.53, 32.32], [3.47, 2.95, 32.37], [4.58, 6.53, 31.93], [1.85, 7.11, 31.78], [3.4, 3.42, 30.4], [0.53, 4.88, 30.38], [1.34, 6.19, 28.34], [3.93, 5.98, 29.41], [3.21, 7.59, 28.57], [5.43, 5.05, 28.51], [1.63, 4.21, 27.01], [5.35, 3.13, 28.73], [1.55, 7.81, 26.52], [4.87, 15.22, 45.3], [1.0, 1.54, 43.95], [3.82, 1.99, 43.91], [2.21, 13.29, 43.33], [5.0, 0.42, 43.54], [0.61, 14.4, 43.02], [3.35, 14.88, 43.0], [5.14, 1.0, 41.63], [2.34, 2.2, 41.52], [4.19, 14.24, 40.21], [1.43, 14.84, 40.2], [5.33, 0.37, 39.71], [2.53, 13.27, 39.7], [3.6, 1.35, 39.21], [0.86, 1.99, 39.2], [2.77, 13.98, 37.87], [5.57, 15.15, 37.86], [1.86, 1.32, 36.53], [4.73, 1.96, 36.51], [3.0, 13.27, 36.02], [0.2, 0.37, 36.02], [1.27, 14.26, 35.52], [4.14, 14.9, 35.51], [0.44, 1.08, 34.18], [3.24, 2.25, 34.17], [5.14, 14.22, 32.84], [2.4, 14.87, 32.82], [0.67, 0.35, 32.38], [3.47, 13.27, 32.35], [4.58, 1.41, 31.86], [1.81, 1.99, 31.87], [3.73, 13.86, 30.5], [1.03, 15.24, 30.56], [1.56, 1.58, 28.67], [4.51, 0.65, 29.37], [3.43, 2.18, 28.9], [0.6, 15.35, 28.63], [2.39, 14.54, 28.41], [0.11, 13.48, 28.89], [2.0, 0.19, 26.4], [4.87, 10.06, 45.3], [1.0, 11.86, 43.95], [3.82, 12.32, 43.91], [2.21, 8.13, 43.33], [5.0, 10.74, 43.54], [0.61, 9.24, 43.02], [3.35, 9.72, 43.0], [5.14, 11.33, 41.63], [2.34, 12.53, 41.52], [4.19, 9.07, 40.21], [1.43, 9.68, 40.2], [5.33, 10.69, 39.71], [2.53, 8.11, 39.7], [3.6, 11.68, 39.21], [0.86, 12.32, 39.2], [2.77, 8.82, 37.87], [5.57, 9.99, 37.86], [1.86, 11.64, 36.53], [4.73, 12.29, 36.51], [3.0, 8.11, 36.02], [0.2, 10.69, 36.02], [1.27, 9.09, 35.52], [4.14, 9.74, 35.51], [0.44, 11.4, 34.18], [3.24, 12.57, 34.17], [5.14, 9.06, 32.84], [2.4, 9.71, 32.82], [0.67, 10.72, 32.33], [3.48, 8.12, 32.33], [4.54, 11.65, 31.86], [1.77, 12.38, 31.9], [3.67, 8.56, 30.36], [1.16, 10.12, 30.53], [2.55, 11.85, 29.36], [5.23, 11.02, 28.77], [3.85, 13.07, 28.61], [1.44, 10.44, 28.55], [1.5, 8.5, 28.79], [0.11, 10.04, 26.61], [1.43, 12.36, 26.91]], "relaxed_positions_A": [[2.78, 3.97, 7.12], [0.84, 6.24, 6.54], [1.52, 1.29, 6.72], [0.68, 0.01, 7.23], [1.84, 5.33, 7.42], [1.75, 2.57, 7.73], [4.16, 3.57, 8.39], [0.14, 2.8, 8.63], [3.02, 2.41, 8.93], [5.45, 0.0, 8.77], [1.54, 5.55, 9.1], [4.27, 5.07, 9.29], [5.6, 6.18, 9.55], [5.58, 1.43, 9.82], [2.8, 5.23, 10.21], [2.79, 2.24, 10.58], [1.44, 1.18, 10.79], [4.35, 1.65, 11.08], [2.49, 3.85, 11.18], [0.18, 6.54, 11.24], [2.99, 6.52, 11.33], [1.59, 7.45, 11.69], [4.45, 6.43, 12.28], [4.45, 1.63, 12.82], [2.81, 4.09, 12.85], [4.34, 4.9, 13.09], [3.02, 2.45, 13.38], [1.64, 7.74, 13.4], [4.45, 7.74, 13.4], [0.22, 2.45, 13.42], [1.53, 4.9, 13.7], [5.61, 4.09, 13.95], [1.64, 1.63, 13.98], [1.64, 6.43, 14.52], [4.45, 7.43, 15.1], [0.22, 6.5, 15.51], [3.02, 6.54, 15.53], [5.3, 3.87, 15.64], [1.53, 1.69, 15.71], [4.34, 1.16, 16.02], [5.61, 2.3, 16.29], [5.61, 5.22, 16.67], [2.81, 1.35, 16.84], [2.81, 6.17, 17.22], [1.53, 5.03, 17.49], [4.34, 5.56, 17.8], [2.49, 7.74, 17.87], [0.22, 2.66, 17.97], [3.02, 2.63, 17.99], [1.64, 3.56, 18.41], [4.45, 2.56, 18.99], [4.45, 5.5, 19.53], [2.81, 0.22, 19.56], [4.34, 1.03, 19.8], [3.02, 6.32, 20.09], [1.64, 3.87, 20.11], [4.45, 3.87, 20.11], [0.22, 6.32, 20.13], [1.53, 1.03, 20.41], [5.61, 0.22, 20.66], [1.64, 5.5, 20.68], [1.64, 2.56, 21.22], [4.45, 3.58, 21.8], [0.21, 2.63, 22.21], [3.03, 2.68, 22.23], [5.31, 15.46, 22.34], [1.51, 5.54, 22.45], [4.32, 5.04, 22.72], [5.58, 6.19, 23.02], [0.02, 1.33, 23.32], [2.82, 5.22, 23.58], [2.84, 2.31, 23.9], [1.55, 1.18, 24.11], [4.36, 1.64, 24.47], [2.66, 3.85, 24.66], [0.14, 6.57, 24.71], [2.99, 6.51, 24.71], [1.59, 7.44, 25.01], [4.37, 6.56, 25.81], [4.42, 1.42, 26.16], [3.09, 3.97, 26.33], [4.3, 5.11, 26.75], [3.53, 2.48, 26.97], [5.02, 0.02, 26.8], [2.78, 11.72, 7.12], [0.84, 13.99, 6.54], [1.52, 9.03, 6.72], [0.68, 7.75, 7.23], [1.84, 13.07, 7.42], [1.75, 10.31, 7.73], [4.16, 11.32, 8.39], [0.14, 10.54, 8.63], [3.02, 10.15, 8.93], [5.45, 7.74, 8.77], [1.54, 13.3, 9.1], [4.27, 12.81, 9.29], [5.6, 13.92, 9.55], [5.58, 9.18, 9.82], [2.8, 12.98, 10.21], [2.79, 9.98, 10.58], [1.44, 8.93, 10.79], [4.35, 9.4, 11.08], [2.49, 11.59, 11.18], [0.18, 14.29, 11.24], [2.99, 14.26, 11.33], [1.59, 15.2, 11.69], [4.45, 14.17, 12.28], [4.45, 9.37, 12.82], [2.81, 11.84, 12.85], [4.34, 12.64, 13.09], [3.02, 10.2, 13.38], [1.64, 15.49, 13.4], [4.45, 15.49, 13.4], [0.22, 10.2, 13.42], [1.53, 12.64, 13.7], [5.61, 11.84, 13.95], [1.64, 9.37, 13.98], [1.64, 14.17, 14.52], [4.45, 15.17, 15.1], [0.22, 14.24, 15.51], [3.02, 14.28, 15.53], [5.3, 11.62, 15.64], [1.53, 9.43, 15.71], [4.34, 8.9, 16.02], [5.61, 10.05, 16.29], [5.61, 12.97, 16.67], [2.81, 9.09, 16.84], [2.81, 13.92, 17.22], [1.53, 12.77, 17.49], [4.34, 13.3, 17.8], [2.49, 15.49, 17.87], [0.22, 10.41, 17.97], [3.02, 10.37, 17.99], [1.64, 11.3, 18.41], [4.45, 10.3, 18.99], [4.45, 13.24, 19.53], [2.81, 7.97, 19.56], [4.34, 8.77, 19.8], [3.02, 14.07, 20.09], [1.64, 11.62, 20.11], [4.45, 11.62, 20.11], [0.22, 14.07, 20.13], [1.53, 8.77, 20.41], [5.61, 7.97, 20.66], [1.64, 13.24, 20.68], [1.63, 10.3, 21.23], [4.44, 11.29, 21.79], [0.2, 10.37, 22.22], [3.02, 10.41, 22.23], [5.27, 7.75, 22.35], [1.58, 13.31, 22.41], [4.38, 12.76, 22.69], [0.04, 13.88, 22.99], [5.54, 9.11, 23.4], [2.88, 13.0, 23.52], [2.77, 10.07, 23.92], [1.49, 8.93, 24.15], [4.27, 9.47, 24.56], [2.52, 11.66, 24.56], [0.34, 14.19, 24.67], [3.19, 14.34, 24.58], [1.75, 15.16, 24.92], [4.57, 14.15, 25.75], [4.25, 9.39, 26.34], [2.82, 11.85, 26.23], [4.07, 12.87, 26.67], [2.94, 10.32, 26.97], [4.27, 7.82, 26.93], [4.86, 4.91, 45.3], [0.99, 6.71, 43.95], [3.8, 7.17, 43.91], [2.19, 2.98, 43.33], [4.98, 5.6, 43.53], [0.6, 4.09, 43.02], [3.33, 4.57, 43.0], [5.12, 6.18, 41.63], [2.33, 7.38, 41.51], [4.17, 3.93, 40.21], [1.41, 4.53, 40.2], [5.31, 5.54, 39.71], [2.51, 2.96, 39.7], [3.58, 6.53, 39.21], [0.84, 7.17, 39.19], [2.75, 3.67, 37.87], [5.55, 4.84, 37.85], [1.85, 6.49, 36.53], [4.72, 7.14, 36.5], [2.98, 2.96, 36.02], [0.18, 5.54, 36.02], [1.25, 3.95, 35.52], [4.12, 4.59, 35.51], [0.42, 6.25, 34.18], [3.22, 7.42, 34.17], [5.13, 3.91, 32.84], [2.38, 4.56, 32.82], [0.66, 5.55, 32.31], [3.45, 2.97, 32.36], [4.55, 6.54, 31.96], [1.83, 7.12, 31.79], [3.39, 3.43, 30.4], [0.53, 4.9, 30.4], [1.39, 6.19, 28.41], [3.94, 6.0, 29.42], [3.16, 7.56, 28.53], [5.44, 5.07, 28.52], [1.64, 4.22, 27.04], [5.35, 3.16, 28.75], [1.53, 7.78, 26.54], [4.86, 15.24, 45.3], [0.99, 1.55, 43.95], [3.8, 2.01, 43.91], [2.19, 13.31, 43.33], [4.98, 0.43, 43.53], [0.6, 14.41, 43.02], [3.33, 14.89, 43.0], [5.12, 1.02, 41.63], [2.33, 2.21, 41.51], [4.17, 14.25, 40.21], [1.41, 14.86, 40.2], [5.31, 0.38, 39.71], [2.51, 13.29, 39.7], [3.58, 1.37, 39.21], [0.84, 2.01, 39.19], [2.75, 14.0, 37.87], [5.55, 15.17, 37.85], [1.85, 1.33, 36.53], [4.72, 1.98, 36.5], [2.98, 13.29, 36.02], [0.18, 0.38, 36.02], [1.25, 14.27, 35.52], [4.12, 14.91, 35.51], [0.42, 1.09, 34.18], [3.22, 2.26, 34.17], [5.13, 14.24, 32.84], [2.38, 14.89, 32.82], [0.66, 0.36, 32.37], [3.46, 13.28, 32.35], [4.56, 1.42, 31.88], [1.79, 2.01, 31.9], [3.74, 13.88, 30.51], [1.03, 15.25, 30.56], [1.56, 1.59, 28.7], [4.53, 0.67, 29.39], [3.45, 2.17, 28.9], [0.6, 15.36, 28.63], [2.4, 14.55, 28.44], [0.12, 13.49, 28.92], [1.99, 0.17, 26.42], [4.86, 10.07, 45.3], [0.99, 11.88, 43.95], [3.8, 12.33, 43.91], [2.19, 8.15, 43.33], [4.98, 10.76, 43.53], [0.6, 9.25, 43.02], [3.33, 9.73, 43.0], [5.12, 11.34, 41.63], [2.33, 12.54, 41.51], [4.17, 9.09, 40.21], [1.41, 9.7, 40.2], [5.31, 10.71, 39.71], [2.51, 8.13, 39.7], [3.58, 11.69, 39.21], [0.84, 12.33, 39.19], [2.75, 8.83, 37.87], [5.55, 10.0, 37.85], [1.85, 11.66, 36.53], [4.72, 12.3, 36.5], [2.98, 8.13, 36.02], [0.18, 10.71, 36.02], [1.25, 9.11, 35.52], [4.12, 9.75, 35.51], [0.42, 11.42, 34.18], [3.22, 12.59, 34.17], [5.13, 9.08, 32.84], [2.38, 9.72, 32.82], [0.65, 10.73, 32.31], [3.46, 8.14, 32.32], [4.52, 11.67, 31.87], [1.75, 12.4, 31.92], [3.65, 8.57, 30.37], [1.16, 10.12, 30.54], [2.58, 11.83, 29.38], [5.25, 11.04, 28.79], [3.86, 13.07, 28.62], [1.46, 10.46, 28.55], [1.49, 8.52, 28.8], [0.11, 10.04, 26.63], [1.44, 12.36, 26.95]], "largest_force_eV_per_A": 0.077}, "notes_on_the_results": {"warnings": ["Si₃N₄'s bare levels, and so the dipole, are those of its partly filled plane, and may be far from a real surface's. So may the line-up, where the crystals hardly bond.", "ZnSnF₆'s bare levels, and so the dipole, are those of its partly filled plane, and may be far from a real surface's. So may the line-up, where the crystals hardly bond.", "The joined cell has rearranged, moving an atom of F in ZnSnF₆ by 2.1 Å, and another search could end elsewhere.", "The crystals have begun to react or mix, and the values include that. These atoms have lost at least half of their shortest bonds to their own crystal, and are bonded to the other: 2 F of ZnSnF₆ (from Zn to Si) and 2 F of ZnSnF₆ (from Sn to Si).", "Alone, the slab of Si₃N₄ has rearranged, moving an atom of N by 1.2 Å. Its bare levels are that slab's, and the work is measured against it."]}, "run_times": ["structure search with the learned potential PET-MAD and D3 (288 atoms): 1,537 s on 16 vCPUs (AMD EPYC).", "r²SCAN+rVV10 potentials and edges of a bulk crystal in our DFT code, 2 runs (8 to 28 atoms): 4 to 8 s each on 16 vCPUs (AMD EPYC).", "HSE06 band edges of a bulk crystal in our DFT code, 2 runs (8 to 28 atoms): 12 to 13 s each on 16 vCPUs (AMD EPYC).", "r²SCAN+rVV10 relaxation of a slab in our DFT code, 5 runs (120 to 288 atoms): 142 to 1,182 s each on 16 vCPUs (AMD EPYC, Intel Xeon).", "r²SCAN+rVV10 single point of a slab in our DFT code, 5 runs (120 to 288 atoms): 67 to 400 s each on 16 vCPUs (AMD EPYC, Intel Xeon)."]}